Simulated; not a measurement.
{"formula": "Ba3SrIrO6", "space_group": "R-3c", "property": "effective masses", "method": {"name": "r²SCAN without spin–orbit coupling or phonons, as the bare bands' conductivity masses, averaged over each edge's carriers at 300 K", "program": "The DFT code and BoltzTraP2 26.3.1", "known_error": "We have no test on magnets or on bands as narrow as its electrons', whose masses depend strongly on the functional, and whose real carriers often hop as small polarons."}, "notes": ["A carrier's mass is the harmonic mean over directions.", "The distance to the next band is the least at one k-point, among the states within 0.1 eV of the edge.", "The masses are averaged over magnetic domains.", "A density-of-states mass is that of one band with both spins which would hold as many carriers.", "Spin–orbit coupling on its heavy atoms can change the masses markedly.", "The moments are held in their order, which a real crystal may have lost at 300 K. Another order, even of nearly the same energy, can halve or double a heavy mass.", "The remaining notes are on the crystal's structure and ground state.", "The magnetic orders were compared without spin–orbit coupling, which is strong on Ir, and can change which is lowest.", "r²SCAN can choose the wrong magnetic order, or give one to a crystal that really has none."], "caution": "Some of these results are doubtful; see the notes after them.", "values": {"electron_mass_mₑ": 5.1, "electron_masses_by_direction_mₑ": {"in the ab plane": 4.3, "along c": 7.8}, "electron_density_of_states_mass_mₑ": 4.4, "effective_density_of_conduction_states_at_300_K_per_cm3": 2.3e+20, "conduction_bottom_at": "Γ", "distance_to_the_next_conduction_band_of_its_spin_eV": 0.0, "distance_to_the_conduction_bottom_of_the_other_spin_eV": 2.07, "hole_mass_mₑ": 2.8, "hole_masses_by_direction_mₑ": {"in the ab plane": 3.5, "along c": 2.1}, "hole_density_of_states_mass_mₑ": 2.4, "effective_density_of_valence_states_at_300_K_per_cm3": 9.3e+19, "valence_top_at": "Γ", "distance_to_the_next_valence_band_of_its_spin_eV": 0.02, "distance_to_the_valence_top_of_the_other_spin_eV": 0.16}, "structure": {"cell": {"a": 10.271, "c": 12.127}, "sites": [["Ba", "18e", 0.3638, 0, 0.25], ["Sr", "6a", 0, 0, 0.25], ["Ir", "6b", 0, 0, 0], ["O", "36f", 0.0198, 0.1721, 0.4]], "relaxed_in": "r²SCAN", "starting_structure": "a guess, made by putting other elements into another crystal's structure, and relaxing or resizing it with learned potentials"}, "ground_state": {"method": "r²SCAN", "program": "dft", "energy_above_hull_meV_per_atom": 0, "magnetic_order": "ferromagnetic", "kind_of_order_is_decided_in_this_method": false}, "notes_on_the_results": {"notes": ["The gap of these bands, 0.17 eV, is well under HSE06's, 1.38, but HSE06 can overstate the gaps of such compounds, so either may be the nearer.", "The real crystal may be a metal, without these band edges.", "The remaining notes are on the crystal's structure and ground state.", "The magnetic order is undecided, since the lowest states are too close to rank with confidence.", "A distortion to a lower symmetry strains the crystal by up to 0.7% and shifts atoms by up to 0.04 Å, which is averaged out in the structure that is given.", "Without a U, the gap in r²SCAN of a compound with moments on an open d shell can be several times too narrow."]}, "run_times": {"this_property": ["r²SCAN single point with band energies, 5 runs (22 atoms, 108 k-points, spin-polarised): from 27 s (bands at 44 k-points) to 83 s (bands at 320 k-points) on 16 vCPUs (AMD EPYC), summing to 5.2 min.", "BoltzTraP2, band interpolation and Boltzmann transport (22 atoms, 9 bands, 554 irreducible k-points): 7 s on 4 vCPUs (AMD EPYC).", "Together these used 84 vCPU-minutes."]}}